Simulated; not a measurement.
{"material": "Fm-3m Al(111) on P2₁/m V₂O₅(001)", "family": "metals on semiconductors and insulators", "design": {"substrate": "V2O5", "film": "Al", "fit": 1}, "method": "One abrupt interface between two stoichiometric slabs in vacuum, at 0 K, with the film strained to the substrate. Indices are on the axes of each space group's standard setting. Each crystal was relaxed beforehand in r²SCAN+rVV10 in VASP. The learned potential PET-MAD ranked its faces and endings, and with D3 chose the arrangement, and but for magnetic metals and some other magnets set the film's thinning and inner displacements and each slab's far face, which DFT holds as they are. r²SCAN+rVV10 in our DFT code (PAW, 480 eV, dipole correction) relaxed up to 6 Å on each side of the interface, and the same atoms of each slab alone, for up to three pairs of endings. The values are those of the pair with the highest work of separation less the cost of its two cuts, which is the potential's less what the bare slabs gain in DFT. Band edges are those of the unstrained bulk crystals in HSE06, plus any spin–orbit shift from r²SCAN in VASP, lined up by the atoms' potentials in each slab's middle, and followed to the interface along any field there.", "check_against_measurements": {"summary": "The barriers were compared with published measurements on 249 pairs, whatever face was measured and with a pair's two barriers related by its measured gap, and were 0.45 eV off for electrons and 0.53 for holes (root mean square), with the largest misses on wide gaps. Their differences between two substrates under one metal beat predicting none, though for electrons only narrowly without the gaps of over 5 eV, but those between two metals on one substrate didn't: they were 0.44 eV off against 0.38, though 70% of those measured at 0.2 eV or more had the right sign. The works were compared with those of 62 pairs, mostly from liquid drops on ceramics or glass and then raised by 28% (the median by which the solid metals' calculated surface energies exceed their liquids' measured surface tensions), and were 0.76 J/m² too high on average, most of all on nitrides, SiC and diamond, and their differences were worse than predicting none (1.04 against 0.54 J/m²). The dipole is unchecked. Where two metals' barriers were calculated to differ by 0.65 eV or more, the measured difference was typically a third of that, so a ranking of metals is the calculation's, and may not hold in real contacts. The 25 electron barriers that were calculated at 0.6 eV or less, with 1.5 eV or more for holes, were 0.5 eV too low on average. About a fifth of the library was added after this comparison: most of its magnets, ordered alloys and semimetals, every crystal of over 24 atoms, and those with Pr, Nd or a noble gas. Eleven electron barriers with those metals, seven of them Cr's, were then 0.77 eV off, or 0.43 without Cr on BN, which was 2.2 eV too low. Three more were stopped unfinished.", "properties": {"electron barrier": {"bar": "missed, with an error in a change of substrate of 0.63 eV, against a bar of 0.40 and 1.31 for predicting no change", "least_change_taken_as_resolved": "0.65 eV"}, "hole barrier": {"bar": "missed, with an error in a change of substrate of 0.80 eV, against a bar of 0.40 and 1.71 for predicting no change", "least_change_taken_as_resolved": "0.8 eV"}}, "failed": {"a barrier's change between two metals on one substrate": "an error of 0.44 eV, against a bar of 0.40 and 0.38 for predicting no change", "work of separation": "an error in a change of 1.04 J/m², against a bar of 0.45 and 0.54 for predicting no change"}}, "known_limit": "Against measurements of liquid metals on crystals with a gap, this method's works of separation did worse than predicting no change. They are those of ideal, clean faces, and can be many times the measured ones, above all on diamond, SiC and nitrides.", "warnings": ["Nothing tests how far the two crystals would react in time, or whether this interface could be grown. Other faces, endings or oxygen contents can give very different values."], "caution": "Some of these results are doubtful; see the notes after them.", "substrate": {"formula": "V2O5", "space_group": "P2_1/m", "lattice_lengths_A": [6.248, 3.549, 6.996], "face": "(001)", "cells_in_the_ending": 1, "outer_planes_before_relaxing": "O, VO at 1.5 Å, O₂ at 2.2 Å, V at 2.8 Å", "on_the_relaxed_bare_face": "each element's outermost atom lies at a depth of 0.0 Å for O and 1.5 Å for V", "hse06_gap_eV": 2.83, "r2scan_rvv10_gap_without_spin_orbit_coupling_eV": 1.75, "spin_orbit_coupling_included": false, "bare_ionisation_energy_eV": 9.77, "bare_electron_affinity_eV": 6.94}, "film": {"formula": "Al", "space_group": "Fm-3m", "lattice_lengths_A": [3.978, 3.978, 3.978], "face": "(111)", "cells_in_the_ending": 1, "outer_planes_before_relaxing": "Al, Al at 2.3 Å", "note": "The lattice lengths are the unstrained crystal's, and the bare levels the strained film's.", "bare_work_function_eV": 4.1}, "fit": "7 cells of Al(111) on 2 of V₂O₅(001), with [12-3] along [010], in 44.4 Å² and 126 atoms; the film is strained by −3.0% and −4.6% in the plane and +3.1% along its normal", "values": {"electron_barrier_eV": 0.3, "hole_barrier_eV": 2.53, "work_of_separation_J_per_m2": 2.61, "shortest_distance_across_A": 1.76, "interface_dipole_eV": -3.13}, "standard_errors": {"electron_barrier_eV": 0.2, "hole_barrier_eV": 0.2, "interface_dipole_eV": 0.2}, "definitions": {"electron_barrier_eV": "The substrate's conduction edge less the Fermi level.", "hole_barrier_eV": "The Fermi level less the substrate's valence edge.", "work_of_separation_J_per_m2": "The energy to part the interface into two relaxed slabs, with the film still strained.", "shortest_distance_across_A": "The shortest distance between an atom of the substrate and one of the film.", "interface_dipole_eV": "How far joining raises the film's levels against the substrate's, from where a common vacuum level puts them.", "standard_errors": "Rough allowances for tied endings, a field in a slab, charge in r²SCAN's bands or a semimetal's gap on the k-mesh. They aren't statistical, and leave out the method's own error."}, "search": ["the learned potential PET-MAD, with D3's dispersion, relaxed 32 placings, and has a work of separation of 2.75 J/m² for this one", "V₂O₅ ends, before relaxing and in one cell of its face, in O, VO at 1.5 Å, O₂ at 2.2 Å, V at 2.8 Å"], "other_endings": [], "bonding": "shortest distance across 1.76 Å (Al–O, the film's atom first); contacts within 1.17 times their covalent radii and 0.7 Å of both atoms' shortest: Al–O 18.0 per nm² at 1.76–1.91 Å", "structure": {"cell_A": [[-7.098, 0.0, 0.0], [-3.549, -6.248, 0.0], [0.0, 0.0, 48.0]], "symbols": "O O V O O V O O V O O V O O O O V O O V O O V O O V O O O O V O O V O O V O O V O O O O V O O V O O V O O V O O O O V O O V O O V O O V O O O O V O O V O O V O O V O O Al Al Al Al Al Al Al Al Al Al Al Al Al Al Al Al Al Al Al Al Al Al Al Al Al Al Al Al Al Al Al Al Al Al Al Al Al Al Al Al Al Al", "substrate_atoms": 84, "positions_from_the_learned_potential_A": [[-4.43, -4.37, 6.97], [-4.44, -0.36, 8.35], [-4.43, -4.76, 8.48], [-6.21, -4.74, 9.09], [-4.44, -2.87, 9.22], [-4.44, -1.34, 9.77], [-6.21, -1.04, 10.23], [-4.44, -5.43, 10.72], [-6.21, -5.11, 11.16], [-6.21, -3.58, 11.69], [-4.44, -1.72, 11.86], [-6.21, -1.68, 12.47], [-6.21, -6.1, 12.59], [-4.44, -4.3, 13.96], [-6.21, -2.1, 13.97], [-4.44, -0.3, 15.34], [-4.44, -4.69, 15.49], [-6.21, -4.69, 16.09], [-4.44, -2.82, 16.24], [-4.44, -1.27, 16.77], [-6.21, -0.96, 17.24], [-4.44, -5.4, 17.69], [-6.21, -5.09, 18.16], [-6.21, -3.54, 18.69], [-4.44, -1.67, 18.84], [-6.21, -1.67, 19.44], [-6.21, -6.06, 19.59], [-4.44, -4.26, 20.96], [-6.21, -2.06, 20.97], [-4.42, -0.29, 22.21], [-4.44, -4.58, 22.48], [-6.21, -4.68, 23.12], [-4.41, -2.81, 23.24], [-4.43, -1.19, 23.57], [-6.14, -1.1, 24.32], [-4.44, -5.43, 24.83], [-6.23, -5.15, 25.09], [-6.27, -3.58, 25.74], [-4.45, -1.86, 26.52], [-6.22, -1.79, 26.15], [-6.28, -6.06, 26.76], [-6.63, -1.67, 28.2], [-7.98, -4.37, 6.97], [-0.89, -0.36, 8.35], [-7.98, -4.76, 8.48], [-9.76, -4.74, 9.09], [-7.99, -2.87, 9.22], [-0.89, -1.34, 9.77], [-2.66, -1.04, 10.23], [-7.99, -5.43, 10.72], [-9.76, -5.11, 11.16], [-2.66, -3.58, 11.69], [-7.99, -1.72, 11.86], [-2.66, -1.68, 12.47], [-9.76, -6.1, 12.59], [-7.99, -4.3, 13.96], [-2.66, -2.1, 13.97], [-0.89, -0.3, 15.34], [-7.99, -4.69, 15.49], [-9.76, -4.69, 16.09], [-7.99, -2.82, 16.24], [-0.89, -1.27, 16.77], [-2.66, -0.96, 17.24], [-7.99, -5.4, 17.69], [-9.76, -5.09, 18.16], [-2.66, -3.54, 18.69], [-7.99, -1.67, 18.84], [-2.66, -1.67, 19.44], [-9.76, -6.06, 19.59], [-7.99, -4.26, 20.96], [-2.66, -2.06, 20.97], [-0.91, -0.29, 22.47], [-7.98, -4.57, 22.48], [-9.76, -4.72, 23.11], [-8.02, -2.82, 23.29], [-0.91, -1.27, 23.82], [-2.75, -1.06, 24.38], [-7.99, -5.51, 24.68], [-9.76, -5.1, 25.06], [-2.63, -3.57, 25.72], [-8.01, -1.61, 25.9], [-2.69, -1.78, 26.25], [-9.65, -6.07, 26.62], [-2.21, -2.29, 28.23], [-6.65, -1.52, 41.03], [-0.06, -0.03, 38.66], [-1.07, -1.22, 36.3], [-6.65, -1.51, 33.93], [-0.04, -0.06, 31.57], [-1.05, -1.12, 29.16], [-9.69, -5.09, 41.03], [-3.1, -3.6, 38.66], [-4.11, -4.79, 36.3], [-9.69, -5.09, 33.93], [-3.08, -3.6, 31.59], [-4.14, -4.78, 29.37], [-4.11, -0.62, 41.03], [-8.17, -5.39, 38.66], [-5.63, -0.32, 36.3], [-4.11, -0.62, 33.93], [-8.16, -5.41, 31.52], [-5.63, -0.08, 28.31], [-7.15, -4.19, 41.03], [-7.66, -2.71, 38.66], [-8.68, -3.89, 36.3], [-7.15, -4.19, 33.93], [-7.66, -2.72, 31.49], [-8.72, -3.86, 29.17], [-5.12, -5.98, 41.03], [-5.63, -4.5, 38.66], [-6.65, -5.68, 36.3], [-5.13, -5.98, 33.93], [-5.64, -4.52, 31.64], [-6.59, -5.5, 28.42], [-4.62, -3.3, 41.03], [-5.13, -1.82, 38.66], [-6.14, -3.0, 36.3], [-4.62, -3.3, 33.93], [-5.13, -1.82, 31.62], [-6.07, -3.02, 29.3], [-2.08, -2.41, 41.03], [-2.59, -0.92, 38.66], [-3.61, -2.11, 36.3], [-2.08, -2.41, 33.93], [-2.58, -0.92, 31.6], [-3.68, -1.82, 29.32]], "relaxed_positions_A": [[-4.43, -4.37, 6.97], [-4.44, -0.36, 8.35], [-4.43, -4.76, 8.48], [-6.21, -4.74, 9.09], [-4.44, -2.87, 9.22], [-4.44, -1.34, 9.77], [-6.21, -1.04, 10.23], [-4.44, -5.43, 10.72], [-6.21, -5.11, 11.16], [-6.21, -3.58, 11.69], [-4.44, -1.72, 11.86], [-6.21, -1.68, 12.47], [-6.21, -6.1, 12.59], [-4.44, -4.3, 13.96], [-6.21, -2.1, 13.97], [-4.44, -0.3, 15.34], [-4.44, -4.69, 15.49], [-6.21, -4.69, 16.09], [-4.44, -2.82, 16.24], [-4.44, -1.27, 16.77], [-6.21, -0.96, 17.24], [-4.44, -5.4, 17.69], [-6.21, -5.09, 18.16], [-6.21, -3.54, 18.69], [-4.44, -1.67, 18.84], [-6.21, -1.67, 19.44], [-6.21, -6.06, 19.59], [-4.44, -4.26, 20.96], [-6.21, -2.06, 20.97], [-4.42, -0.29, 22.22], [-4.44, -4.54, 22.49], [-6.2, -4.69, 23.14], [-4.41, -2.81, 23.19], [-4.43, -1.18, 23.59], [-6.14, -1.14, 24.36], [-4.43, -5.51, 24.81], [-6.22, -5.17, 25.09], [-6.25, -3.61, 25.73], [-4.44, -1.9, 26.54], [-6.21, -1.82, 26.19], [-6.28, -6.09, 26.76], [-6.63, -1.67, 28.28], [-7.98, -4.37, 6.97], [-0.89, -0.36, 8.35], [-7.98, -4.76, 8.48], [-9.76, -4.74, 9.09], [-7.99, -2.87, 9.22], [-0.89, -1.34, 9.77], [-2.66, -1.04, 10.23], [-7.99, -5.43, 10.72], [-9.76, -5.11, 11.16], [-2.66, -3.58, 11.69], [-7.99, -1.72, 11.86], [-2.66, -1.68, 12.47], [-9.76, -6.1, 12.59], [-7.99, -4.3, 13.96], [-2.66, -2.1, 13.97], [-0.89, -0.3, 15.34], [-7.99, -4.69, 15.49], [-9.76, -4.69, 16.09], [-7.99, -2.82, 16.24], [-0.89, -1.27, 16.77], [-2.66, -0.96, 17.24], [-7.99, -5.4, 17.69], [-9.76, -5.09, 18.16], [-2.66, -3.54, 18.69], [-7.99, -1.67, 18.84], [-2.66, -1.67, 19.44], [-9.76, -6.06, 19.59], [-7.99, -4.26, 20.96], [-2.66, -2.06, 20.97], [-0.91, -0.29, 22.47], [-7.98, -4.53, 22.49], [-9.76, -4.72, 23.13], [-8.01, -2.82, 23.25], [-0.9, -1.25, 23.81], [-2.75, -1.1, 24.41], [-7.98, -5.54, 24.66], [-9.75, -5.14, 25.06], [-2.63, -3.6, 25.7], [-7.99, -1.68, 25.94], [-2.67, -1.84, 26.26], [-9.63, -6.11, 26.64], [-2.2, -2.32, 28.3], [-6.67, -1.49, 41.11], [-0.08, -0.01, 38.74], [-1.1, -1.19, 36.38], [-6.67, -1.49, 34.01], [-0.06, -0.03, 31.65], [-1.06, -1.13, 29.2], [-9.71, -5.06, 41.11], [-3.12, -3.58, 38.74], [-4.14, -4.76, 36.38], [-9.71, -5.06, 34.01], [-3.1, -3.57, 31.64], [-4.15, -4.78, 29.41], [-4.14, -0.6, 41.11], [-8.19, -5.36, 38.74], [-5.66, -0.3, 36.38], [-4.14, -0.6, 34.01], [-8.18, -5.38, 31.62], [-5.66, -0.07, 28.34], [-7.18, -4.17, 41.11], [-7.69, -2.69, 38.74], [-8.7, -3.87, 36.38], [-7.18, -4.17, 34.01], [-7.68, -2.69, 31.55], [-8.72, -3.88, 29.22], [-5.15, -5.95, 41.11], [-5.66, -4.47, 38.74], [-6.67, -5.66, 36.38], [-5.15, -5.95, 34.01], [-5.65, -4.49, 31.71], [-6.62, -5.52, 28.4], [-4.64, -3.28, 41.11], [-5.15, -1.79, 38.74], [-6.17, -2.98, 36.38], [-4.64, -3.28, 34.01], [-5.14, -1.79, 31.67], [-6.1, -3.05, 29.35], [-2.11, -2.38, 41.11], [-2.62, -0.9, 38.74], [-3.63, -2.09, 36.38], [-2.11, -2.38, 34.01], [-2.6, -0.89, 31.63], [-3.68, -1.86, 29.35]], "largest_force_eV_per_A": 0.046}, "notes_on_the_results": {"warnings": ["The Fermi level has reached r²SCAN's own conduction band, whose carriers hold it back, so the barriers are less sure. The edges are read just behind the relaxed atoms.", "The crystals have begun to react or mix, and the values include that. These atoms have lost at least half of their shortest bonds to their own crystal, and are bonded to the other: 2 O of V₂O₅ (from V to Al)."]}, "run_times": ["structure search with the learned potential PET-MAD and D3 (126 atoms): 205 s on 16 vCPUs (Intel Xeon).", "r²SCAN+rVV10 potentials and edges of a bulk crystal in our DFT code (14 atoms): 6 s on 16 vCPUs (AMD EPYC).", "HSE06 band edges of a bulk crystal in our DFT code (14 atoms): 11 s on 16 vCPUs (AMD EPYC).", "r²SCAN+rVV10 relaxation of a slab in our DFT code, 3 runs (42 to 126 atoms): 29 to 356 s each on 16 vCPUs (AMD EPYC).", "r²SCAN+rVV10 single point of a slab in our DFT code, 3 runs (42 to 126 atoms): 30 to 340 s each on 16 vCPUs (AMD EPYC, Intel Xeon)."]}